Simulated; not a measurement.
{"formula": "Ba4CaIr3O12", "space_group": "C2/m", "property": "orbital make-up of the electronic states", "method": {"name": "r²SCAN, with Löwdin's projections of the states", "program": "our DFT code", "known_error": "In our tests on 61 crystals, our DFT code and VASP agreed within 0.05 eV on a centre and 1 point on a share nine times in ten, but another choice of orbitals often changes a share by 10 to 60% of itself, and typically moves a centre by 0.1 eV, or by 0.3 for an early metal's d and 0.7 for a metal's p."}, "notes": ["Our DFT code projects the states on free atoms' orbitals, made orthogonal by Löwdin's method, and our own script averages over energy, so counts and shares are approximate.", "A shell's centre is the mean energy of the middle 80% of its filled states, over all its element's atoms, and its marks are the means around their 10% and 90% points. Its count includes its share of the bonds, so a formally empty shell has one too.", "What a shell has below the lowest energy that is counted, as in the 2s bands of N, O and F, is left out, so its count can be short.", "Energies are from the Fermi level, and states are counted down to −12 eV, or −17 for Ba 5p. A shell may have gaps between its marks, so its centre is a mean and needn't be a level. Weight in a distant band can pull a mark far out, and the centre too.", "Densities of states are of both spins, and are converged to about 5%, except beside narrow peaks and in dips. Those at the Fermi level are averaged over about 0.1 eV, so beside a steep edge they take in its tail.", "The rest of the states lies in shells that aren't named, such as most elements' outer s, or in no orbital, as between the atoms. Most metals' empty p shells aren't projected on, so their neighbours' counts and shares take in part of that weight.", "The empty d shells of Ba and Ca are projected on for the shares, and not for the counts.", "The d shells of Ba and Ca are wide enough to take in part of the neighbours' states, so their weight at the Fermi level can be too high.", "These states are calculated without spin–orbit coupling, which would split Ba 5p and Ir 5d.", "The remaining notes are on the crystal's structure and ground state.", "Without a U, r²SCAN can turn an insulating oxide or halide with moments into a metal.", "The magnetic orders were compared without spin–orbit coupling, which is strong on Ir, and can change which is lowest.", "r²SCAN can give a metal moments that are too large, or that the real one lacks, and can choose the wrong order."], "values": {"filled_shells": {"Ba 5p": {"electrons_per_atom": 5.9, "centre_eV": -12.29, "lower_mark_eV": -12.6, "upper_mark_eV": -11.5}, "Ir 5d": {"electrons_per_atom": 6.4, "centre_eV": -4.55, "lower_mark_eV": -7.1, "upper_mark_eV": -0.6}, "O 2p": {"electrons_per_atom": 5.0, "centre_eV": -3.74, "lower_mark_eV": -6.5, "upper_mark_eV": -1.5}}, "states_at_the_fermi_level_per_eV_per_atom": 0.38, "mean_states_per_eV_per_atom_in_ranges_from_the_fermi_level": {"−1.5 to 0 eV": 0.38, "−0.3 to 0 eV": 0.17, "0 to 0.3 eV": 0.34, "0 to 1.5 eV": 0.17}, "shares_at_the_fermi_level_percent": {"Ir 5d": 51, "O 2p": 41, "Ba 5d": 5, "Ca 3d": 1, "the rest": 3}, "states_at_the_fermi_level_per_eV_per_atom_of_its_element": {"Ba 5d": 0.087, "Ca 3d": 0.11, "Ir 5d": 1.27, "O 2p": 0.25}}, "structure": {"cell": {"a": 10.231, "b": 5.866, "c": 10.557, "beta": 111.73}, "sites": [["Ba", "4i", 0.1289, 0, 0.3817], ["Ba", "4i", 0.2827, 0, 0.8655], ["Ca", "2a", 0, 0, 0], ["Ir", "2d", 0, 0.5, 0.5], ["Ir", "4i", 0.4252, 0, 0.2412], ["O", "4i", 0.2351, 0, 0.1123], ["O", "4i", 0.3761, 0, 0.6113], ["O", "8j", 0.0228, 0.2665, 0.8573], ["O", "8j", 0.1192, 0.2683, 0.6364]], "relaxed_in": "r²SCAN", "starting_structure": "a guess, made by putting other elements into another crystal's structure, and relaxing or resizing it with learned potentials"}, "ground_state": {"method": "r²SCAN", "program": "our DFT code", "energy_above_hull_meV_per_atom": 2, "magnetic_order": "antiferromagnetic"}, "notes_on_the_results": {"notes": ["Within 1.5 eV of the Fermi level the density of states, per eV and atom and averaged over about 0.1 eV, is highest (0.79) at −0.55 eV. It stays above half of that from −0.78 to −0.38 eV. Within 1.5 eV of the Fermi level it is lowest (0.000) at the upper end of that range."]}, "run_times": {"this_property": ["Our DFT code, r²SCAN single point with density of states, 2 runs (40 atoms, 147 k-points, 676-point k-mesh for the density of states, spin-polarised): 9.1 to 11 min each on 16 vCPUs (AMD EPYC).", "Of these, the runs added for the analysis of the shells (methods run: r²SCAN) used 3.1 vCPU-hours.", "Of these, the runs added for the analysis of the Fermi level (methods run: r²SCAN) used 2.4 vCPU-hours.", "A calculation may also rest on runs that weren't added for it."]}}